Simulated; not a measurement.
{"material": "amorphous Si₆₉Y₂₃La₈ oxide", "family": "silicate, aluminate and oxynitride glasses", "design": {"Al": 0, "Mg": 0, "Sr": 0, "La": 8, "Y": 23, "Sc": 0, "Ta": 0, "Ti": 0, "nitrogen": 0}, "nominal_atomic_percent": {"Si": 24.25, "Y": 8.08, "La": 2.81, "O": 64.85}, "method": "One small cell of this glass, which a learned potential quenched from the melt. r²SCAN in the DFT code relaxed the atoms without spin, in a cell whose volume the potential had set, and HSE06 was run on the result. A gap lies between a cell's highest filled and lowest empty levels at Γ, so tail and defect states count. The formation energy is from the elements' crystals and O₂ and N₂ molecules, with no correction. The quench is many orders of magnitude faster than any real melt's, and the glass has no hydrogen or pores, so a deposited film may be denser or lighter. This composition may crystallise or unmix when it is really melted.", "check_against_measurements": "None of these values has been checked against measurements.", "atoms_in_the_cell": {"La": 3, "O": 53, "Si": 19, "Y": 7}, "shows_crystalline_order": false, "formation_energy_ev_per_atom": -3.199, "r2scan_gap_ev": 3.653, "hse06_gap_ev": 5.405, "relaxation": {"converged": true, "steps": 12, "energy_change_ev": -0.128, "largest_force_left_ev_per_angstrom": 0.015}, "structure_from_the_learned_potential": {"cubic_cell_side_angstrom": 10.606, "positions_angstrom": {"La": [[2.716, 4.715, 4.593], [4.921, 3.724, 8.016], [0.576, 2.385, 1.991]], "O": [[5.638, 10.206, 10.217], [5.509, 1.148, 4.14], [6.732, 7.201, 4.858], [2.579, 3.238, 2.984], [7.245, 4.462, 7.517], [3.184, 4.309, 9.484], [1.963, 7.604, 0.963], [7.522, 4.601, 4.846], [9.125, 9.641, 3.182], [0.734, 4.102, 8.151], [2.017, 2.139, 0.122], [0.481, 5.239, 5.777], [4.366, 1.916, 9.75], [1.385, 8.964, 4.409], [9.119, 6.521, 3.84], [8.139, 5.776, 9.609], [10.565, 0.523, 4.908], [5.423, 7.252, 0.869], [6.281, 6.745, 7.956], [6.68, 2.459, 6.19], [3.794, 7.945, 8.156], [9.304, 3.328, 6.455], [9.251, 2.998, 0.117], [6.96, 5.837, 2.582], [5.634, 4.575, 0.872], [4.125, 9.661, 3.037], [10.196, 6.346, 1.274], [4.914, 1.284, 1.599], [2.493, 0.591, 5.501], [8.376, 9.155, 0.664], [4.168, 5.854, 2.763], [9.751, 4.288, 2.668], [1.464, 7.803, 7.184], [6.643, 10.094, 2.443], [10.277, 8.974, 9.409], [7.635, 8.899, 8.771], [2.473, 1.67, 8.009], [6.817, 2.023, 10.448], [8.632, 0.997, 1.546], [1.25, 6.207, 9.582], [6.194, 10.378, 6.366], [3.756, 2.975, 6.202], [9.099, 9.114, 5.725], [2.862, 5.577, 7.404], [1.674, 4.806, 1.109], [1.212, 2.8, 5.941], [3.335, 7.07, 5.377], [1.535, 0.562, 2.891], [8.83, 0.545, 9.562], [1.052, 6.315, 3.502], [8.757, 6.652, 7.024], [8.034, 0.829, 4.788], [2.726, 10.344, 9.797]], "Si": [[5.481, 1.083, 0.063], [8.809, 9.494, 9.696], [5.217, 0.19, 2.844], [8.166, 10.074, 1.965], [9.198, 10.332, 4.677], [5.47, 5.944, 1.779], [2.763, 1.301, 9.579], [1.97, 5.011, 8.696], [1.429, 10.591, 4.375], [7.535, 6.073, 4.119], [1.154, 6.238, 0.659], [7.734, 5.985, 8.081], [10.263, 5.799, 2.868], [2.52, 1.925, 6.404], [6.527, 0.99, 5.402], [0.208, 3.906, 6.603], [2.973, 7.22, 6.947], [7.764, 3.692, 6.161], [8.41, 1.647, 0.034]], "Y": [[10.59, 7.418, 5.609], [8.179, 4.77, 0.814], [1.704, 8.562, 9.355], [2.909, 7.927, 3.108], [7.17, 8.44, 6.579], [5.598, 8.196, 9.57], [3.547, 3.632, 1.09]]}}, "structure_relaxed_by_dft": {"cubic_cell_side_angstrom": 10.606, "positions_angstrom": {"La": [[2.729, 4.706, 4.626], [4.963, 3.867, 8.102], [0.553, 2.339, 2.018]], "O": [[5.689, 10.228, 10.211], [5.489, 1.168, 4.114], [6.704, 7.148, 4.839], [2.528, 3.254, 3.016], [7.311, 4.439, 7.527], [3.173, 4.337, 9.501], [1.981, 7.617, 0.97], [7.597, 4.602, 4.857], [9.164, 9.681, 3.136], [0.728, 4.118, 8.16], [2.033, 2.144, 0.174], [0.467, 5.234, 5.779], [4.355, 1.912, 9.703], [1.397, 8.962, 4.46], [9.126, 6.539, 3.829], [8.185, 5.789, 9.607], [10.553, 0.501, 4.96], [5.422, 7.233, 0.875], [6.243, 6.657, 8.0], [6.715, 2.463, 6.145], [3.792, 7.959, 8.169], [9.345, 3.279, 6.448], [9.238, 2.992, 0.068], [6.971, 5.786, 2.567], [5.644, 4.571, 0.814], [4.136, 9.675, 3.003], [10.211, 6.367, 1.282], [4.919, 1.3, 1.565], [2.49, 0.593, 5.56], [8.355, 9.142, 0.626], [4.172, 5.762, 2.724], [9.778, 4.301, 2.663], [1.465, 7.827, 7.182], [6.65, 10.108, 2.431], [10.247, 8.979, 9.36], [7.608, 8.828, 8.735], [2.311, 1.609, 8.076], [6.805, 2.058, 10.414], [8.633, 0.99, 1.478], [1.243, 6.234, 9.585], [6.202, 10.391, 6.308], [3.795, 2.921, 6.376], [9.021, 9.092, 5.669], [2.846, 5.6, 7.419], [1.674, 4.828, 1.115], [1.279, 2.841, 5.95], [3.368, 7.084, 5.394], [1.545, 0.559, 2.954], [8.767, 0.521, 9.505], [1.076, 6.324, 3.515], [8.728, 6.675, 7.016], [8.025, 0.834, 4.701], [2.735, 10.341, 9.859]], "Si": [[5.479, 1.102, 0.025], [8.769, 9.471, 9.653], [5.222, 0.206, 2.814], [8.171, 10.074, 1.927], [9.186, 10.325, 4.647], [5.478, 5.908, 1.757], [2.743, 1.29, 9.618], [1.951, 5.033, 8.71], [1.425, 10.591, 4.434], [7.55, 6.06, 4.098], [1.167, 6.256, 0.662], [7.741, 5.989, 8.089], [10.289, 5.814, 2.877], [2.518, 1.905, 6.495], [6.537, 1.0, 5.353], [0.226, 3.901, 6.615], [2.973, 7.244, 6.951], [7.809, 3.676, 6.16], [8.391, 1.644, 10.584]], "Y": [[10.549, 7.412, 5.657], [8.256, 4.771, 0.799], [1.683, 8.588, 9.352], [2.905, 7.954, 3.141], [7.102, 8.426, 6.538], [5.588, 8.2, 9.597], [3.527, 3.655, 1.131]]}}, "run_times": ["a learned potential's quench at 7 K/ps in LAMMPS, 4 melts to a run, 4 runs (401 atoms): 4,152 to 4,268 s each on 4 vCPUs (AMD EPYC).", "a learned potential's quench of 6 small cells in LAMMPS (77 atoms): 247 s on 4 vCPUs (AMD EPYC).", "r²SCAN relaxation, 6 runs (77 to 82 atoms): 36 to 74 s each on 16 vCPUs (AMD EPYC, Intel Xeon).", "r²SCAN single point, 6 runs (77 to 82 atoms): 6 to 11 s each on 16 vCPUs (AMD EPYC, Intel Xeon).", "HSE06 single point, 6 runs (77 to 82 atoms): 11 to 22 s each on 16 vCPUs (AMD EPYC, Intel Xeon)."]}